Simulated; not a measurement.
{"material": "F-43m BeSe(110) on Ama2 Sr₂SnS₄(100)", "family": "junctions of semiconductors and insulators", "design": {"substrate": "Sr2SnS4", "film": "BeSe", "fit": 1}, "method": "One abrupt interface between two stoichiometric slabs in vacuum, at 0 K, with the film strained to the substrate. Indices are on the axes of each space group's standard setting. Each crystal was relaxed beforehand in r²SCAN+rVV10 in VASP. The learned potential PET-MAD ranked its faces and endings, and with D3 chose the arrangement, and but for magnetic metals and some other magnets set the film's thinning and inner displacements and each slab's far face, which DFT holds as they are. r²SCAN+rVV10 in our DFT code (PAW, 480 eV, dipole correction) relaxed up to 6 Å on each side of the interface, and the same atoms of each slab alone, for up to three pairs of endings. The values are those of the pair with the highest work of separation less the cost of its two cuts, which is the potential's less what the bare slabs gain in DFT. Band edges are those of the unstrained bulk crystals in HSE06, plus any spin–orbit shift from r²SCAN in VASP, lined up by the atoms' potentials in each slab's middle, and followed to the interface along any field there.", "check_against_measurements": {"summary": "The valence offsets were compared with published measurements on 103 pairs, whatever face was measured, and the conduction offsets on 40, many of them derived from measured gaps. They were 0.91 and 0.93 eV off (root mean square). Half of the valence offsets were within 0.38 eV, but 19 missed by over 1 eV, and the worst by 3.9 eV. Sorted afterwards, those with a face that is said to be made neutral by a partly filled plane, or with a warning of a field, did no better than predicting no change, and those with a gap of over 6 eV were about 1.2 eV off. The work and the dipole are unchecked. About a fifth of the library was added after this comparison: most of its magnets, ordered alloys and semimetals, every crystal of over 24 atoms, and those with Pr, Nd or a noble gas.", "properties": {"valence offset": {"bar": "missed, with a mean error in a change of 0.92 eV, against a bar of 0.35 and 1.76 for predicting no change", "least_change_taken_as_resolved": "0.95 eV"}, "conduction offset": {"bar": "missed, with a mean error in a change of 0.70 eV, against a bar of 0.35 and 1.42 for predicting no change", "least_change_taken_as_resolved": "0.95 eV"}}}, "known_limit": "Our DFT code often warns that a k-mesh, which is shifted off Γ, lacks the crystal's symmetry. For 107 bulk crystals with that warning, the HSE06 gaps were within 0.1 eV of VASP's. Its effect on the slabs is untested.", "warnings": ["Nothing tests how far the two crystals would react in time, or whether this interface could be grown. Other faces, endings or oxygen contents can give very different values."], "caution": "Some of these results are doubtful; see the notes after them.", "substrate": {"formula": "Sr2SnS4", "space_group": "Ama2", "lattice_lengths_A": [9.994, 10.327, 7.275], "face": "(100)", "cells_in_the_ending": 2, "outer_planes_before_relaxing": "Sr, S₂ at 0.5 Å, Sr₂Sn₂S₄ at 2.5 Å", "on_the_relaxed_bare_face": "each element's outermost atom lies at a depth of 0.0 Å for Sr, 0.2 Å for S and 2.0 Å for Sn", "hse06_gap_eV": 3.59, "r2scan_rvv10_gap_without_spin_orbit_coupling_eV": 3.03, "spin_orbit_coupling_included": true, "bare_ionisation_energy_eV": 5.59, "bare_electron_affinity_eV": 2.01}, "film": {"formula": "BeSe", "space_group": "F-43m", "lattice_lengths_A": [5.156, 5.156, 5.156], "face": "(110)", "cells_in_the_ending": 1, "outer_planes_before_relaxing": "BeSe, BeSe at 1.8 Å", "on_the_relaxed_bare_face": "each element's outermost atom lies at a depth of 0.0 Å for Se and 0.5 Å for Be", "note": "The lattice lengths are the unstrained crystal's, and the bare levels the strained film's.", "hse06_gap_eV": 3.34, "r2scan_rvv10_gap_without_spin_orbit_coupling_eV": 3.06, "spin_orbit_coupling_included": true, "bare_ionisation_energy_eV": 6.38, "bare_electron_affinity_eV": 3.05}, "fit": "4 cells of BeSe(110) on 2 of Sr₂SnS₄(100), with [1-10] along [001], in 75.1 Å² and 136 atoms; the film is strained by +0.1% and −0.2% in the plane and +0.1% along its normal", "values": {"valence_offset_eV": 0.79, "conduction_offset_eV": 0.54, "work_of_separation_J_per_m2": 0.48, "shortest_distance_across_A": 2.08, "interface_dipole_eV": 1.58, "alignment": "staggered (type II), with the lower conduction edge in Sr₂SnS₄ and the higher valence edge in BeSe"}, "standard_errors": {}, "definitions": {"valence_offset_eV": "The film's valence edge less the substrate's.", "conduction_offset_eV": "The film's conduction edge less the substrate's.", "work_of_separation_J_per_m2": "The energy to part the interface into two relaxed slabs, with the film still strained.", "shortest_distance_across_A": "The shortest distance between an atom of the substrate and one of the film.", "interface_dipole_eV": "How far joining raises the film's levels against the substrate's, from where a common vacuum level puts them."}, "search": ["the learned potential PET-MAD, with D3's dispersion, relaxed 32 placings, and has a work of separation of 0.55 J/m² for this one", "Sr₂SnS₄(100) is made neutral by a partly filled outer plane, and ends, before relaxing and in 2 cells of its face, in Sr, S₂ at 0.5 Å, Sr₂Sn₂S₄ at 2.5 Å", "BeSe ends, before relaxing and in one cell of its face, in BeSe, BeSe at 1.8 Å"], "other_endings": [], "bonding": "shortest distance across 2.08 Å (Be–S, the film's atom first); contacts within 1.17 times their covalent radii and 0.7 Å of both atoms' shortest: Be–S 2.7 per nm² at 2.08–2.15 Å, Se–Sr 4.0 per nm² at 2.87–3.47 Å, Be–Sr 1.3 per nm² at 3.36 Å", "structure": {"cell_A": [[4.19, 5.947, 0.0], [-8.442, 5.947, 0.0], [0.0, 0.0, 50.4]], "symbols": "Sr S S Sr Sn S S Sr Sn S S S S Sr Sr S S Sr Sn S S Sr Sn S S S S Sr Sr S S Sr Sn S S Sr Sn S S S S Sr Sr S S Sr Sn S S Sr Sn S S S S Sr Be Se Be Se Be Se Be Se Be Se Be Se Be Se Be Se Be Se Be Se Be Se Be Se Be Se Be Se Be Se Be Se Be Se Be Se Be Se Be Se Be Se Be Se Be Se Be Se Be Se Be Se Be Se Be Se Be Se Be Se Be Se Be Se Be Se Be Se Be Se Be Se Be Se Be Se Be Se Be Se", "substrate_atoms": 56, "positions_from_the_learned_potential_A": [[-4.18, 11.74, 6.59], [-5.47, 6.17, 6.88], [1.4, 6.45, 6.77], [0.52, 4.48, 8.83], [-4.41, 7.52, 8.56], [0.22, 1.63, 8.71], [-4.81, 9.91, 8.69], [-5.49, 4.1, 9.09], [-2.21, 1.81, 8.68], [-2.03, 7.35, 8.42], [-2.57, 4.15, 8.66], [-5.09, 6.59, 10.7], [1.19, 6.66, 10.69], [0.01, 0.02, 11.16], [-2.13, 6.02, 11.12], [-0.51, 3.34, 11.72], [-2.63, 9.28, 11.72], [-4.58, 8.02, 13.67], [0.32, 4.46, 13.67], [-7.08, 6.63, 13.67], [2.67, 4.9, 13.67], [-2.45, 2.07, 13.67], [-5.99, 4.46, 13.67], [-0.76, 6.63, 13.67], [-3.64, 4.9, 13.67], [-0.51, 3.34, 15.62], [-2.63, 9.28, 15.62], [4.19, 5.94, 16.17], [-2.13, 5.94, 16.17], [-5.13, 6.59, 16.72], [1.19, 6.59, 16.72], [0.65, 4.34, 18.67], [-4.35, 7.75, 18.67], [0.18, 1.51, 18.67], [-4.73, 10.11, 18.67], [-5.66, 4.34, 18.67], [-2.22, 1.81, 18.67], [-1.94, 7.46, 18.67], [-2.61, 4.17, 18.67], [-5.15, 6.58, 20.61], [1.2, 6.59, 20.63], [-8.35, 6.05, 21.23], [-2.04, 5.95, 21.19], [-0.32, 3.28, 21.74], [-2.67, 9.25, 21.55], [-5.0, 8.33, 23.08], [0.32, 4.44, 23.77], [-6.92, 6.42, 23.86], [2.64, 5.05, 23.75], [-2.44, 1.91, 23.56], [-6.02, 4.27, 23.56], [-0.86, 6.52, 23.84], [-3.66, 4.54, 23.35], [-0.3, 2.85, 25.45], [-2.79, 8.83, 25.3], [-3.19, 5.97, 25.76], [-2.35, 6.75, 43.26], [-4.21, 5.84, 43.81], [-5.19, 6.53, 41.94], [-0.98, 5.79, 41.87], [-2.05, 6.54, 40.04], [-4.15, 5.8, 40.06], [-5.2, 6.53, 38.24], [-0.99, 5.79, 38.24], [-2.04, 6.53, 36.42], [-4.15, 5.79, 36.42], [-5.2, 6.53, 34.59], [-0.99, 5.79, 34.59], [-2.04, 6.53, 32.77], [-4.15, 5.79, 32.77], [-5.21, 6.55, 30.98], [-0.99, 5.79, 30.99], [-2.0, 6.57, 29.18], [-4.14, 5.79, 29.1], [-5.68, 6.78, 27.88], [-0.87, 5.79, 27.45], [1.88, 3.78, 43.26], [0.01, 2.87, 43.81], [-0.97, 3.56, 41.94], [-5.2, 8.76, 41.87], [2.17, 3.56, 40.04], [0.07, 2.82, 40.06], [-0.98, 3.56, 38.24], [-5.21, 8.77, 38.24], [2.18, 3.56, 36.42], [0.07, 2.82, 36.42], [-0.98, 3.56, 34.59], [-5.21, 8.77, 34.59], [2.18, 3.56, 32.77], [0.07, 2.82, 32.77], [-0.99, 3.55, 30.94], [-5.21, 8.78, 30.95], [2.15, 3.53, 29.1], [0.06, 2.8, 29.14], [-0.94, 3.57, 27.28], [-5.36, 8.78, 27.23], [-4.44, 3.78, 43.26], [-2.12, 8.81, 43.81], [-3.1, 9.5, 41.94], [-3.08, 2.82, 41.87], [-4.14, 3.56, 40.04], [-2.06, 8.77, 40.06], [-3.11, 9.51, 38.24], [-3.08, 2.82, 38.24], [-4.14, 3.56, 36.42], [-2.05, 8.77, 36.42], [-3.11, 9.51, 34.59], [-3.08, 2.82, 34.59], [-4.14, 3.56, 32.77], [-2.05, 8.77, 32.77], [-3.09, 9.5, 30.92], [-3.11, 2.82, 30.94], [-4.18, 3.54, 29.09], [-2.09, 8.78, 29.05], [-3.28, 9.58, 27.22], [-3.13, 2.94, 27.22], [-0.22, 0.8, 43.26], [2.1, 5.84, 43.81], [1.13, 6.53, 41.94], [-7.3, 5.79, 41.87], [0.08, 0.59, 40.04], [2.16, 5.8, 40.06], [1.12, 6.53, 38.24], [-7.31, 5.79, 38.24], [0.08, 0.58, 36.42], [2.17, 5.79, 36.42], [1.12, 6.53, 34.59], [-7.31, 5.79, 34.59], [0.08, 0.58, 32.77], [2.17, 5.79, 32.77], [1.11, 6.54, 30.97], [-7.29, 5.78, 30.97], [0.12, 0.57, 29.14], [2.21, 5.79, 29.17], [0.95, 6.82, 27.76], [-7.44, 5.83, 27.26]], "relaxed_positions_A": [[-4.18, 11.74, 6.59], [-5.47, 6.17, 6.88], [1.4, 6.45, 6.77], [0.52, 4.48, 8.83], [-4.41, 7.52, 8.56], [0.22, 1.63, 8.71], [-4.81, 9.91, 8.69], [-5.49, 4.1, 9.09], [-2.21, 1.81, 8.68], [-2.03, 7.35, 8.42], [-2.57, 4.15, 8.66], [-5.09, 6.59, 10.7], [1.19, 6.66, 10.69], [0.01, 0.02, 11.16], [-2.13, 6.02, 11.12], [-0.51, 3.34, 11.72], [-2.63, 9.28, 11.72], [-4.58, 8.02, 13.67], [0.32, 4.46, 13.67], [-7.08, 6.63, 13.67], [2.67, 4.9, 13.67], [-2.45, 2.07, 13.67], [-5.99, 4.46, 13.67], [-0.76, 6.63, 13.67], [-3.64, 4.9, 13.67], [-0.51, 3.34, 15.62], [-2.63, 9.28, 15.62], [4.19, 5.94, 16.17], [-2.13, 5.94, 16.17], [-5.13, 6.59, 16.72], [1.19, 6.59, 16.72], [0.65, 4.34, 18.67], [-4.35, 7.75, 18.67], [0.18, 1.51, 18.67], [-4.73, 10.11, 18.67], [-5.66, 4.34, 18.67], [-2.22, 1.81, 18.67], [-1.94, 7.46, 18.67], [-2.61, 4.17, 18.67], [-5.16, 6.58, 20.6], [1.2, 6.59, 20.62], [-8.35, 6.05, 21.24], [-2.04, 5.96, 21.19], [-0.33, 3.28, 21.73], [-2.68, 9.25, 21.53], [-5.0, 8.33, 23.09], [0.32, 4.45, 23.75], [-6.92, 6.42, 23.86], [2.64, 5.06, 23.75], [-2.43, 1.92, 23.57], [-6.02, 4.27, 23.55], [-0.86, 6.53, 23.84], [-3.66, 4.56, 23.36], [-0.29, 2.87, 25.44], [-2.79, 8.83, 25.29], [-3.19, 5.98, 25.78], [-2.35, 6.75, 43.28], [-4.21, 5.84, 43.83], [-5.19, 6.53, 41.96], [-0.99, 5.79, 41.89], [-2.05, 6.54, 40.07], [-4.15, 5.79, 40.09], [-5.2, 6.53, 38.27], [-0.99, 5.79, 38.26], [-2.04, 6.53, 36.44], [-4.15, 5.79, 36.44], [-5.2, 6.53, 34.61], [-0.99, 5.79, 34.61], [-2.04, 6.53, 32.79], [-4.15, 5.79, 32.79], [-5.21, 6.55, 31.0], [-0.99, 5.79, 31.0], [-2.0, 6.57, 29.19], [-4.14, 5.78, 29.12], [-5.67, 6.77, 27.9], [-0.86, 5.8, 27.45], [1.87, 3.77, 43.28], [0.01, 2.86, 43.83], [-0.97, 3.55, 41.96], [-5.21, 8.76, 41.89], [2.17, 3.56, 40.07], [0.07, 2.82, 40.09], [-0.98, 3.56, 38.27], [-5.21, 8.76, 38.26], [2.18, 3.56, 36.44], [0.07, 2.82, 36.44], [-0.98, 3.56, 34.61], [-5.21, 8.76, 34.61], [2.18, 3.56, 32.79], [0.07, 2.82, 32.79], [-0.99, 3.55, 30.95], [-5.21, 8.77, 30.96], [2.15, 3.52, 29.11], [0.06, 2.8, 29.15], [-0.94, 3.57, 27.29], [-5.36, 8.77, 27.22], [-4.44, 3.77, 43.28], [-2.12, 8.81, 43.83], [-3.1, 9.5, 41.96], [-3.08, 2.81, 41.89], [-4.14, 3.56, 40.07], [-2.06, 8.77, 40.09], [-3.11, 9.5, 38.27], [-3.09, 2.82, 38.26], [-4.14, 3.56, 36.44], [-2.05, 8.76, 36.44], [-3.11, 9.5, 34.61], [-3.09, 2.82, 34.61], [-4.14, 3.56, 32.79], [-2.05, 8.76, 32.79], [-3.09, 9.5, 30.94], [-3.11, 2.82, 30.95], [-4.17, 3.53, 29.1], [-2.09, 8.78, 29.07], [-3.28, 9.58, 27.24], [-3.12, 2.92, 27.22], [-0.22, 0.8, 43.28], [2.1, 5.84, 43.83], [1.12, 6.53, 41.96], [-7.3, 5.79, 41.89], [0.08, 0.59, 40.07], [2.16, 5.79, 40.09], [1.11, 6.53, 38.27], [-7.31, 5.79, 38.26], [0.08, 0.58, 36.44], [2.17, 5.79, 36.44], [1.11, 6.53, 34.61], [-7.31, 5.79, 34.61], [0.08, 0.58, 32.79], [2.17, 5.79, 32.79], [1.11, 6.54, 30.99], [-7.29, 5.78, 30.98], [0.12, 0.57, 29.14], [2.21, 5.78, 29.18], [0.97, 6.81, 27.78], [-7.44, 5.83, 27.25]], "largest_force_eV_per_A": 0.028}, "notes_on_the_results": {"warnings": ["Sr₂SnS₄'s bare levels, and so the dipole, are those of its partly filled plane, and may be far from a real surface's. So may the line-up, where the crystals hardly bond."]}, "run_times": ["structure search with the learned potential PET-MAD and D3 (136 atoms): 289 s on 16 vCPUs (Intel Xeon).", "r²SCAN+rVV10 potentials and edges of a bulk crystal in our DFT code, 2 runs (2 to 14 atoms): 5 to 10 s each on 16 vCPUs (AMD EPYC, Intel Xeon).", "HSE06 band edges of a bulk crystal in our DFT code, 2 runs (2 to 14 atoms): 9 to 14 s each on 16 vCPUs (AMD EPYC).", "r²SCAN+rVV10 relaxation of a slab in our DFT code, 3 runs (56 to 136 atoms): 64 to 161 s each on 16 vCPUs (Intel Xeon).", "r²SCAN+rVV10 single point of a slab in our DFT code, 3 runs (56 to 136 atoms): 37 to 119 s each on 16 vCPUs (AMD EPYC, Intel Xeon)."]}